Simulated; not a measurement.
{"formula": "La6Zn5Sn", "space_group": "Cmmm", "property": "plasma frequency and Fermi velocity", "method": {"name": "r²SCAN", "program": "The DFT code and BoltzTraP2 26.3.1", "known_error": "In our tests on 28 metals, its plasma frequencies missed the measured ones by 13% in the median and were mostly too high, most of all in the magnets Fe and FeSn, at 1.7 and 2.6 times the measured."}, "notes": ["BoltzTraP2 interpolated the bands from 5484 irreducible k-points. The sums over the Fermi surface are at 300 K, without spin–orbit coupling. The plasma frequency is Drude's, unscreened. All electrons are taken to have one mean free path λ, which isn't calculated. Correlations that make electrons heavier are left out."], "values": {"plasma_frequency_eV": 2.54, "rms_fermi_velocity_1e5_m_per_s": 2.46, "resistivity_times_mean_free_path_1e-16_ohm_m2": 22.5, "lowest_plasma_frequency_eV": 2.43, "highest_plasma_frequency_eV": 2.6, "resistivity_times_mean_free_path_along_best_axis_1e-16_ohm_m2": 20.2, "resistivity_times_mean_free_path_along_worst_axis_1e-16_ohm_m2": 25.9}, "structure": {"cell": {"a": 5.364, "b": 16.181, "c": 7.584}, "sites": [["La", "4k", 0, 0, 0.2431], ["La", "8n", 0, 0.3309, 0.2404], ["Zn", "2b", 0.5, 0, 0], ["Zn", "4i", 0, 0.1652, 0], ["Zn", "4j", 0, 0.1755, 0.5], ["Sn", "2c", 0.5, 0, 0.5]], "relaxed_in": "r²SCAN", "starting_structure": "a guess, made by putting other elements into a known structure and scaling its cell"}, "ground_state": {"method": "r²SCAN", "program": "dft", "energy_above_hull_meV_per_atom": 41, "magnetic_order": "none"}, "notes_on_the_results": {"notes": ["The plasma frequency is 2.60 eV along c, 2.59 along a and 2.43 along b, with a root mean square of 2.54. On their own k-mesh, these sums have 1.12 states per eV and atom at the Fermi level.", "The resistivity times λ is 20.2 × 10⁻¹⁶ Ω m² along a, 22.3 along c and 25.9 along b, with a harmonic mean of 22.5."]}, "run_times": {"this_property": ["r²SCAN single point with band energies, 13 runs (12 atoms, 144 k-points): from 13 s (bands at 50 k-points) to 2.1 min (bands at 1,828 k-points) on 16 vCPUs (AMD EPYC), summing to 12 min.", "BoltzTraP2, band interpolation and Boltzmann transport, 5 runs (12 atoms): from 3 s (8 bands, 50 irreducible k-points) to 25 s (9 bands, 1,881 irreducible k-points) on 4 vCPUs (AMD EPYC), summing to 41 s.", "BoltzTraP2, band interpolation and Boltzmann transport (12 atoms, 9 bands, 5,484 irreducible k-points): 96 s on 32 vCPUs (AMD EPYC).", "Together these used 4.0 vCPU-hours."]}}